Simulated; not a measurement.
{"property": "energy of slip along a plane", "host": "Ru", "host_structure": "hcp", "slip": "slip by 1/3[-1 2 -1 0] on (1 0 -1 1)", "series": ["The slip by 1/3[-1 2 -1 0] on (1 0 -1 1) in hcp crystals", "Slip in hcp Ru"], "definition": "It's the generalised stacking-fault energy: the excess over the perfect crystal, for each unit of area, as the crystal above a plane slips on that below. Its highest value is the unstable fault energy, and isn't a dislocation's Peierls barrier. On the straight path the atoms and the cell relax only along the normal. Its second half mirrors its first. On the free path they also relax sideways, at right angles to the vector. No atom relaxes along the vector, and the plane keeps its smallest cell, so a lower route may exist.", "method": "r²SCAN, with plane waves and PAW, in a leaning periodic cell of 22 atoms with no vacuum, and one slip plane in its 23 Å. The learned potential PET-MAD mapped 121 shifts, up to 0.9 Å to either side of the straight path. Its lowest route gave the free path's starts. The plane waves faded out smoothly about a cutoff of 450 eV, with Gaussian smearing of 0.2 eV, and energies are taken to zero width. It was relaxed on 12×7×1 k-points, and its energy is on 21×11×2 (generalised). The DFT code's search for lower electronic states ran on each final structure, and included magnetic ones. PBEsol, RPBE and LDA repeated the highest points as single points on r²SCAN's structures, at 360, 360 and 360 eV. The structures were scaled by 0.996 for PBEsol, 1.011 for RPBE and 0.990 for LDA, which brings the pure host to that functional's own volume. There is no spin–orbit coupling, and no vibration or temperature. Neighbours are listed out to 3.22 Å, or to 1.22 times the nearest one's distance if that is more.", "known_errors": "The energy of slip hasn't been checked against measurements. Cells half as long again moved six curves' tops by 0.3% on average. A search on a wider grid, with about four times the points, found no lower unbroken path for any of 20 curves drawn at random.", "geometry_r2SCAN": {"vector_in_the_printed_cells_ang": [-2.704, 0.0, 0.0], "its_length_ang": 2.704, "gap_between_the_atomic_planes_ang": 1.71}, "straight_path": {"highest_energy_mJ_per_m2": {"r2SCAN": 1709, "PBEsol": 1805, "RPBE": 1558, "LDA": 1847}, "agreement": "The methods agree on the sign. They span 289, or 17% of their mean size.", "its_share_of_the_vector": 0.5, "steepest_slope_r2SCAN_GPa": 23.65, "curve_r2SCAN": {"share_of_the_vector": [0.1, 0.2, 0.3, 0.4, 0.5], "energy_mJ_per_m2": [316, 931, 1396, 1640, 1709], "restoring_stress_GPa": [20.67, 21.27, 12.84, 5.44, 0.0], "expansion_along_the_normal_ang": [0.03, 0.1, 0.17, 0.2, 0.22], "shortest_distance_across_the_plane_ang": ["Ru–Ru 2.56", "Ru–Ru 2.54", "Ru–Ru 2.53", "Ru–Ru 2.52", "Ru–Ru 2.51"]}, "at_the_highest_point_r2SCAN": {"on_the_coarser_mesh_mJ_per_m2": 1793, "nearest_inequivalent_atoms": [{"element": "Ru", "height_ang": -5.41, "neighbours_ang": "5 Ru at 2.641, 1 Ru at 2.666, 2 Ru at 2.689, 4 Ru at 2.706", "bader_charge_e": 0.0}, {"element": "Ru", "height_ang": -5.07, "neighbours_ang": "2 Ru at 2.633, 4 Ru at 2.641, 2 Ru at 2.698, 2 Ru at 2.704, 2 Ru at 2.730", "bader_charge_e": 0.0}, {"element": "Ru", "height_ang": -3.38, "neighbours_ang": "1 Ru at 2.617, 2 Ru at 2.633, 3 Ru at 2.649, 2 Ru at 2.689, 2 Ru at 2.704, 2 Ru at 2.745", "bader_charge_e": 0.0}, {"element": "Ru", "height_ang": -2.99, "neighbours_ang": "7 Ru at 2.648, 1 Ru at 2.666, 2 Ru at 2.704, 2 Ru at 2.730", "bader_charge_e": 0.0}, {"element": "Ru", "height_ang": -1.27, "neighbours_ang": "1 Ru at 2.544, 3 Ru at 2.633, 2 Ru at 2.646, 2 Ru at 2.704, 2 Ru at 2.745, 2 Ru at 3.087", "bader_charge_e": 0.01}, {"element": "Ru", "height_ang": -1.01, "neighbours_ang": "1 Ru at 2.511, 1 Ru at 2.544, 1 Ru at 2.617, 3 Ru at 2.633, 2 Ru at 2.647, 2 Ru at 2.704", "bader_charge_e": -0.02}], "cell_ang": [[2.704, 0.0, 0.0], [1.352, 4.864, 0.0], [-1.352, -2.186, 22.796]], "atoms_ang": ["Ru 1.352 2.814 0.851", "Ru 2.704 0.570 1.192", "Ru 2.704 3.941 2.901", "Ru 1.352 1.697 3.248", "Ru 0.000 0.205 4.958", "Ru 2.704 2.825 5.293", "Ru 1.352 1.333 6.990", "Ru 1.352 3.953 7.380", "Ru 2.704 2.461 9.096", "Ru 1.352 0.217 9.357", "Ru 2.704 3.589 11.377", "Ru 1.352 1.345 11.637", "Ru 0.000 -0.147 13.354", "Ru 2.704 2.473 13.743", "Ru 1.352 0.981 15.440", "Ru 0.000 -1.263 15.775", "Ru 2.704 2.108 17.485", "Ru 1.352 -0.136 17.832", "Ru 0.000 -1.628 19.541", "Ru 0.000 0.992 19.882", "Ru 1.352 -0.500 21.595", "Ru 1.352 2.120 21.934"]}}, "free_path": {"highest_energy_mJ_per_m2": {"r2SCAN": 1529, "PBEsol": 1631, "RPBE": 1401, "LDA": 1672}, "agreement": "The methods agree on the sign. They span 271, or 17% of their mean size.", "its_share_of_the_vector": 0.54, "curve_r2SCAN": {"share_of_the_vector": [0.1, 0.2, 0.3, 0.4, 0.5, 0.54, 0.6, 0.7, 0.8, 0.9], "energy_mJ_per_m2": [313, 905, 1337, 1513, 1529, 1529, 1513, 1337, 905, 313], "restoring_stress_GPa": [20.33, 20.12, 11.37, 2.34, 0.0, -0.2, -2.38, -11.38, -20.15, -20.34], "expansion_along_the_normal_ang": [0.03, 0.1, 0.16, 0.18, 0.19, 0.18, 0.18, 0.16, 0.1, 0.03], "move_to_the_side_ang": [0.01, -0.02, -0.09, -0.2, -0.24, -0.23, -0.2, -0.09, -0.02, 0.0], "shortest_distance_across_the_plane_ang": ["Ru–Ru 2.55", "Ru–Ru 2.52", "Ru–Ru 2.47", "Ru–Ru 2.40", "Ru–Ru 2.37", "Ru–Ru 2.38", "Ru–Ru 2.40", "Ru–Ru 2.47", "Ru–Ru 2.52", "Ru–Ru 2.55"]}, "at_the_highest_point_r2SCAN": {"on_the_coarser_mesh_mJ_per_m2": 1604, "nearest_inequivalent_atoms": [{"element": "Ru", "height_ang": -5.39, "neighbours_ang": "2 Ru at 2.636, 3 Ru at 2.645, 1 Ru at 2.683, 2 Ru at 2.696, 2 Ru at 2.704, 2 Ru at 2.710", "bader_charge_e": 0.0}, {"element": "Ru", "height_ang": -5.06, "neighbours_ang": "2 Ru at 2.621, 3 Ru at 2.636, 1 Ru at 2.645, 2 Ru at 2.695, 2 Ru at 2.704, 2 Ru at 2.741", "bader_charge_e": 0.0}, {"element": "Ru", "height_ang": -3.36, "neighbours_ang": "1 Ru at 2.612, 3 Ru at 2.620, 2 Ru at 2.686, 2 Ru at 2.696, 2 Ru at 2.704, 2 Ru at 2.755", "bader_charge_e": 0.01}, {"element": "Ru", "height_ang": -2.95, "neighbours_ang": "3 Ru at 2.609, 3 Ru at 2.685, 2 Ru at 2.704, 2 Ru at 2.715, 2 Ru at 2.741", "bader_charge_e": -0.01}, {"element": "Ru", "height_ang": -1.19, "neighbours_ang": "2 Ru at 2.577, 1 Ru at 2.657, 1 Ru at 2.682, 2 Ru at 2.704, 2 Ru at 2.715, 2 Ru at 2.755, 1 Ru at 2.781, 1 Ru at 2.885", "bader_charge_e": -0.01}, {"element": "Ru", "height_ang": -1.02, "neighbours_ang": "1 Ru at 2.378, 2 Ru at 2.577, 2 Ru at 2.608, 1 Ru at 2.617, 1 Ru at 2.658, 1 Ru at 2.682, 2 Ru at 2.704", "bader_charge_e": 0.01}], "cell_ang": [[2.704, 0.0, 0.0], [1.352, 4.864, 0.0], [1.244, -1.953, 22.763]], "atoms_ang": ["Ru 1.352 2.806 0.954", "Ru 2.704 0.563 1.294", "Ru 2.704 3.937 3.002", "Ru 1.352 1.691 3.351", "Ru 2.704 0.197 5.064", "Ru 2.704 2.822 5.389", "Ru 1.352 1.354 7.088", "Ru 4.056 3.934 7.498", "Ru 2.704 2.373 9.262", "Ru 1.352 0.186 9.429", "Ru 2.596 3.841 11.474", "Ru 3.948 1.653 11.643", "Ru 2.596 0.093 13.406", "Ru 2.596 2.672 13.816", "Ru 3.948 1.205 15.515", "Ru 2.596 -1.034 15.840", "Ru 2.596 2.336 17.553", "Ru 3.948 0.090 17.902", "Ru 2.596 -1.400 19.610", "Ru 2.596 1.220 19.950", "Ru 3.948 -0.272 21.663", "Ru 3.948 2.345 22.004"]}}, "perfect_crystal_r2SCAN": {"space_group": "P6_3/mmc (194)", "unstrained_cell_to_which_the_indices_refer": {"a_ang": 2.704, "b_ang": 2.704, "c_ang": 4.263, "alpha": 90.0, "beta": 90.0, "gamma": 120.0}, "bulk_modulus_at_fixed_shape_and_sites_GPa": 338, "atoms": [{"element": "Ru", "neighbours_ang": "6 Ru at 2.642, 6 Ru at 2.704", "bader_charge_e": 0.0}]}, "run_times": ["r²SCAN relaxation of the perfect crystal, in the DFT code (2 atoms): 19 s on 8 vCPUs (AMD EPYC).", "a search of paths of slip on the learned potential PET-MAD (12 atoms): 27 s on 16 vCPUs (AMD EPYC).", "r²SCAN single points of the perfect crystal, in the DFT code (22 atoms): 231 s on 8 vCPUs (AMD EPYC).", "r²SCAN relaxations and single points along a slip, in the DFT code, 4 runs (22 atoms): 265 to 2,113 s each on 16 vCPUs (AMD EPYC).", "PBEsol search for the perfect crystal's volume, in the DFT code (2 atoms): 7 s on 8 vCPUs (AMD EPYC).", "PBEsol single points on r²SCAN's structures, in the DFT code (22 atoms): 199 s on 16 vCPUs (AMD EPYC).", "RPBE search for the perfect crystal's volume, in the DFT code (2 atoms): 9 s on 8 vCPUs (AMD EPYC).", "RPBE single points on r²SCAN's structures, in the DFT code (22 atoms): 212 s on 16 vCPUs (AMD EPYC).", "LDA search for the perfect crystal's volume, in the DFT code (2 atoms): 7 s on 8 vCPUs (AMD EPYC).", "LDA single points on r²SCAN's structures, in the DFT code (22 atoms): 193 s on 16 vCPUs (AMD EPYC)."]}